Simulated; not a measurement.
{"formula": "Zr2Mn5AlB2", "space_group": "P4/mbm", "property": "plasma frequency and Fermi velocity", "method": {"name": "r²SCAN", "program": "The DFT code and BoltzTraP2 26.3.1", "known_error": "In our tests on 28 metals, its plasma frequencies missed the measured ones by 13% in the median and were mostly too high, most of all in the magnets Fe and FeSn, at 1.7 and 2.6 times the measured."}, "notes": ["BoltzTraP2 interpolated the bands from 225 irreducible k-points. The sums over the Fermi surface are at 300 K, without spin–orbit coupling. The plasma frequency is Drude's, unscreened. All electrons are taken to have one mean free path λ, which isn't calculated. Correlations that make electrons heavier are left out.", "These are the figures of the magnetic order that is given, and can change much with that order.", "The remaining notes are on the crystal's structure and ground state.", "r²SCAN can give a metal moments that are too large, or that the real one lacks, and can choose the wrong order."], "structure": {"cell": {"a": 8.917, "c": 3.219}, "sites": [["Zr", "4g", 0.172, 0.672, 0], ["Mn", "2c", 0, 0.5, 0.5], ["Mn", "8j", 0.0686, 0.2225, 0.5], ["Al", "2a", 0, 0, 0], ["B", "4g", 0.3818, 0.8818, 0]], "relaxed_in": "r²SCAN", "starting_structure": "a guess, made by putting other elements into a known structure and scaling its cell"}, "values": {"plasma_frequency_eV": 2.7, "rms_fermi_velocity_1e5_m_per_s": 2.59, "resistivity_times_mean_free_path_1e-16_ohm_m2": 22.5, "lowest_plasma_frequency_eV": 1.66, "highest_plasma_frequency_eV": 4.03, "resistivity_times_mean_free_path_along_best_axis_1e-16_ohm_m2": 11.6, "resistivity_times_mean_free_path_along_worst_axis_1e-16_ohm_m2": 42.8, "spin_polarisation_of_current_percent": 38}, "ground_state": {"method": "r²SCAN", "program": "dft", "energy_above_hull_meV_per_atom": 102, "magnetic_order": "ferromagnetic"}, "notes_on_the_results": {"notes": ["The plasma frequency is 1.66 eV in the ab plane and 4.03 along c, with a root mean square of 2.70.", "The resistivity times λ is 42.8 × 10⁻¹⁶ Ω m² in the ab plane and 11.6 along c, with a harmonic mean of 22.5.", "The mean plasma frequency is 2.24 eV for the majority spin and 1.51 eV for the minority spin, which add in squares. In these sums the two spins have 0.08 and 0.45 states per eV and atom, with root-mean-square velocities of 5.38 and 1.58 × 10⁵ m/s. With one relaxation time, the current's spin polarisation is 38%, in favour of the majority spin."]}, "run_times": {"this_property": ["r²SCAN single point with band energies, 5 runs (20 atoms, 320 k-points, spin-polarised): from 28 s (bands at 96 k-points) to 1.9 min (bands at 320 k-points) on 16 vCPUs, summing to 4.2 min.", "BoltzTraP2, band interpolation and Boltzmann transport, 3 runs (20 atoms): from 5 s (24 bands, 45 irreducible k-points) to 8 s (25 bands, 225 irreducible k-points) on 4 vCPUs (AMD EPYC), summing to 18 s.", "Together these used 68 vCPU-minutes."]}}